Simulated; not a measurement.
{"material": "amorphous Si₅₄La₃₈Sc₈ oxynitride with 22% N", "family": "silicate, aluminate and oxynitride glasses", "design": {"Al": 0, "Mg": 0, "Sr": 0, "La": 38, "Y": 0, "Sc": 8, "Ta": 0, "Ti": 0, "nitrogen": 22}, "nominal_atomic_percent": {"Si": 20.81, "La": 14.65, "Sc": 3.08, "O": 47.94, "N": 13.52}, "method": "One small cell of this glass, which a learned potential quenched from the melt. r²SCAN in the DFT code relaxed the atoms without spin, in a cell whose volume the potential had set, and HSE06 was run on the result. A gap lies between a cell's highest filled and lowest empty levels at Γ, so tail and defect states count. The formation energy is from the elements' crystals and O₂ and N₂ molecules, with no correction. The quench is many orders of magnitude faster than any real melt's, and the glass has no hydrogen or pores, so a deposited film may be denser or lighter. This composition may crystallise, unmix or lose nitrogen when it is really melted.", "check_against_measurements": "None of these values has been checked against measurements.", "atoms_in_the_cell": {"La": 11, "N": 11, "O": 37, "Sc": 2, "Si": 17}, "shows_crystalline_order": false, "formation_energy_ev_per_atom": -2.82, "r2scan_gap_ev": 3.283, "hse06_gap_ev": 4.349, "relaxation": {"converged": true, "steps": 12, "energy_change_ev": -0.154, "largest_force_left_ev_per_angstrom": 0.025}, "structure_from_the_learned_potential": {"cubic_cell_side_angstrom": 10.314, "positions_angstrom": {"La": [[6.417, 8.715, 1.558], [8.968, 5.319, 0.535], [0.994, 9.99, 5.963], [1.966, 1.338, 2.693], [7.391, 8.62, 5.514], [4.003, 7.664, 6.265], [2.728, 8.949, 10.181], [4.657, 5.148, 0.906], [2.734, 3.895, 5.473], [8.879, 2.372, 4.064], [9.987, 6.022, 5.039]], "N": [[9.343, 0.676, 10.037], [7.118, 6.249, 4.604], [4.525, 10.278, 6.452], [6.613, 1.543, 7.666], [4.371, 1.352, 9.231], [0.076, 0.522, 3.849], [8.995, 2.432, 6.909], [4.9, 2.557, 1.487], [6.036, 4.043, 3.695], [0.74, 3.942, 0.942], [0.789, 2.634, 8.762]], "O": [[7.442, 5.713, 9.028], [0.771, 5.359, 9.022], [2.435, 7.393, 8.1], [4.501, 10.091, 1.086], [0.955, 10.171, 8.448], [7.716, 0.672, 5.269], [0.855, 8.715, 2.495], [4.074, 2.672, 7.21], [6.796, 6.068, 1.787], [2.998, 7.518, 1.733], [5.329, 8.881, 4.337], [1.306, 1.945, 6.167], [9.716, 8.379, 4.7], [5.394, 3.95, 9.16], [0.747, 6.152, 2.58], [0.939, 3.71, 3.675], [8.402, 9.079, 2.616], [0.58, 4.359, 6.503], [5.29, 7.214, 9.956], [2.131, 7.216, 4.468], [5.486, 1.13, 3.849], [7.648, 8.2, 9.734], [2.962, 3.955, 9.522], [4.589, 5.471, 5.705], [8.715, 4.775, 2.981], [0.388, 7.768, 9.75], [1.698, 0.786, 0.411], [3.002, 10.251, 4.291], [2.96, 4.801, 2.383], [6.896, 4.244, 6.383], [8.346, 1.97, 2.015], [6.735, 0.793, 0.373], [6.205, 7.578, 7.434], [3.615, 2.675, 3.888], [8.123, 3.176, 10.047], [10.249, 7.23, 7.173], [8.686, 9.921, 7.264]], "Sc": [[9.321, 9.181, 9.043], [7.212, 3.561, 8.196]], "Si": [[4.997, 1.162, 7.538], [8.181, 1.678, 0.451], [4.132, 3.019, 8.841], [0.893, 6.906, 8.436], [1.369, 4.595, 2.354], [4.588, 0.014, 4.717], [6.616, 7.135, 8.963], [6.093, 5.006, 5.256], [1.837, 7.421, 2.859], [1.315, 3.948, 9.695], [5.087, 2.615, 3.173], [7.19, 5.304, 3.183], [0.602, 1.084, 9.533], [5.116, 1.197, 0.494], [9.842, 9.332, 3.319], [0.28, 2.834, 7.101], [7.994, 1.077, 6.839]]}}, "structure_relaxed_by_dft": {"cubic_cell_side_angstrom": 10.314, "positions_angstrom": {"La": [[6.44, 8.693, 1.514], [8.952, 5.339, 0.5], [1.178, 9.977, 5.881], [1.987, 1.445, 2.638], [7.485, 8.625, 5.507], [4.076, 7.641, 6.284], [2.669, 8.947, 10.208], [4.668, 5.132, 0.9], [2.71, 3.889, 5.525], [8.866, 2.345, 4.104], [9.932, 5.982, 5.004]], "N": [[9.362, 0.714, 10.066], [7.156, 6.225, 4.6], [4.36, 10.3, 6.476], [6.533, 1.539, 7.654], [4.343, 1.378, 9.264], [0.116, 0.523, 3.81], [8.942, 2.386, 6.978], [4.856, 2.499, 1.537], [6.066, 4.032, 3.693], [0.74, 3.983, 0.945], [0.785, 2.65, 8.76]], "O": [[7.443, 5.688, 9.004], [0.772, 5.361, 8.98], [2.428, 7.392, 8.088], [4.529, 10.042, 1.052], [0.915, 10.179, 8.433], [7.717, 0.641, 5.296], [0.929, 8.721, 2.439], [4.022, 2.696, 7.25], [6.79, 6.053, 1.774], [3.057, 7.486, 1.728], [5.333, 8.907, 4.432], [1.253, 1.936, 6.169], [9.795, 8.374, 4.648], [5.389, 3.947, 9.186], [0.808, 6.177, 2.658], [0.942, 3.744, 3.677], [8.461, 9.039, 2.564], [0.484, 4.325, 6.474], [5.288, 7.195, 9.928], [2.244, 7.34, 4.479], [5.497, 1.157, 3.924], [7.658, 8.153, 9.754], [2.954, 3.989, 9.544], [4.586, 5.455, 5.665], [8.728, 4.79, 2.949], [0.359, 7.759, 9.7], [1.72, 0.802, 0.381], [3.03, 10.296, 4.192], [2.978, 4.783, 2.356], [6.865, 4.237, 6.399], [8.325, 1.946, 2.046], [6.735, 0.803, 0.353], [6.237, 7.58, 7.429], [3.628, 2.724, 3.945], [8.1, 3.188, 10.078], [10.253, 7.188, 7.113], [8.543, 9.871, 7.344]], "Sc": [[9.289, 9.222, 9.075], [7.216, 3.535, 8.19]], "Si": [[4.915, 1.165, 7.554], [8.175, 1.69, 0.475], [4.112, 3.035, 8.87], [0.88, 6.909, 8.392], [1.388, 4.624, 2.356], [4.575, 0.038, 4.743], [6.622, 7.111, 8.953], [6.101, 4.994, 5.251], [1.912, 7.448, 2.876], [1.303, 3.967, 9.689], [5.095, 2.61, 3.211], [7.201, 5.295, 3.167], [0.61, 1.091, 9.514], [5.113, 1.18, 0.508], [9.902, 9.325, 3.266], [0.22, 2.815, 7.114], [7.933, 1.046, 6.879]]}}, "run_times": ["a learned potential's quench at 7 K/ps in LAMMPS, 4 melts to a run, 4 runs (397 to 402 atoms): 4,119 to 4,234 s each on 4 vCPUs (AMD EPYC).", "a learned potential's quench of 6 small cells in LAMMPS (83 atoms): 225 s on 4 vCPUs (AMD EPYC).", "r²SCAN relaxation, 6 runs (78 to 83 atoms): 45 to 243 s each on 16 vCPUs (AMD EPYC, Intel Xeon).", "r²SCAN single point, 6 runs (78 to 83 atoms): 8 to 29 s each on 16 vCPUs (AMD EPYC, Intel Xeon).", "HSE06 single point, 6 runs (78 to 83 atoms): 25 to 48 s each on 16 vCPUs (Intel Xeon)."]}